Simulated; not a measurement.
{"formula": "SrPt(PO4)2", "space_group": "C2/c", "property": "Bader charges", "method": {"name": "r²SCAN, with Bader's analysis of the density", "program": "our DFT code", "known_error": "In our tests on over 100 crystals, our DFT code's and VASP's mean charges of an element differed by 0.01 e in the median, and by about 0.3 e at most, in perchlorates, where our DFT code's match a calculation with all the electrons."}, "notes": ["Sites are numbered by element in the order of the structure's list, and are given only where an element's atoms differ by 0.05 e or more.", "A Bader charge is not an oxidation state: in a salt it's usually smaller, and in an alloy it also counts how the atoms share the space.", "Our own script averages the atoms' charges, and gives any maximum of the density on a bond between two like atoms of a non-metal or metalloid to those atoms.", "The values leave out spin–orbit coupling.", "The remaining notes are on the crystal's structure and ground state.", "In our tests on compounds of Rh, Ir, Pd, Pt or Au with oxygen or a halogen, the gap in r²SCAN was typically 30 to 50% narrower than HSE06's, which may itself be too wide."], "values": {"mean_charges_e": {"Sr": 1.73, "Pt": 1.82, "P": 3.86, "O": -1.41}, "charges_of_unlike_sites_e": {"O1": -1.56, "O2": -1.36, "O3": -1.36, "O4": -1.36}, "mean_basin_volumes_Å3": {"Sr": 17.5, "Pt": 12.1, "P": 2.9, "O": 14.7}}, "structure": {"cell": {"a": 16.495, "b": 5.166, "c": 7.994, "beta": 115.53}, "sites": [["Sr", "4e", 0, 0.6855, 0.25], ["Pt", "4c", 0.25, 0.25, 0], ["P", "8f", 0.1463, 0.2407, 0.2633], ["O", "8f", 0.0545, 0.2783, 0.1058], ["O", "8f", 0.1429, 0.0224, 0.8594], ["O", "8f", 0.1594, 0.4621, 0.4072], ["O", "8f", 0.2289, 0.2368, 0.2246]], "relaxed_in": "r²SCAN", "starting_structure": "a guess, made by putting other elements into another crystal's structure, and relaxing or resizing it with learned potentials"}, "ground_state": {"method": "r²SCAN", "program": "our DFT code", "energy_above_hull_meV_per_atom": 0, "magnetic_order": "none"}, "run_times": {"this_property": ["Our DFT code, r²SCAN single point with Bader charges (24 atoms, 135 k-points): 18 s on 16 vCPUs (AMD EPYC)."]}}